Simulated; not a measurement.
{"formula": "TlTa3O6(SeO3)2", "space_group": "P-3m1", "property": "phonon spectrum", "method": {"name": "harmonic phonons by finite displacements in r²SCAN", "program": "Our DFT code for the forces and phonopy 4.13 for the interpolation, with our own scripts for the force constants and sums", "known_error": "In our tests of r²SCAN, 11 of 136 crystals with a measured structure had an imaginary mode, and in 7 crystals whose lowest mode was at 20i to 73i cm⁻¹, VASP's lay within 9 cm⁻¹ of it."}, "notes": ["The force constants are from frozen waves at 4 distinct wavevectors, on a superlattice that is at least 11 Å across.", "The LO–TO splitting is from Born charges and ε∞ found by perturbation theory in our DFT code with r²SCAN.", "The zone's boundary is listed only where a wave doubles the cell.", "The dispersion's lines are in the reciprocal axes of the conventional cell, and run from Γ up to the wave that doubles the primitive cell. A point with * is interpolated, which is least sure for the lowest branches, and can make a real mode imaginary. At ζ = 0 the longitudinal modes have their shift for that direction.", "A negative frequency is an imaginary one.", "The vibrations are calculated without spin–orbit coupling, which can shift them with such heavy atoms.", "The remaining notes are on the crystal's structure and ground state.", "In a wide-gap oxide of Ti, V, Nb, Ta, Mo or W, the gap in r²SCAN is typically 0 to 15% below the measured edge of absorption, by our tests."], "caution": "Some of these results are doubtful; see the notes after them.", "structure": {"cell": {"a": 5.542, "c": 10.209}, "sites": [["Tl", "1a", 0, 0, 0], ["Ta", "1b", 0, 0, 0.5], ["Ta", "2d", "1/3", "2/3", 0.2923], ["Se", "2d", "1/3", "2/3", 0.7616], ["O", "6i", 0.1658, 0.8342, 0.3868], ["O", "6i", 0.4927, 0.5073, 0.838]], "relaxed_in": "r²SCAN", "starting_structure": "a guess, made by putting other elements into another crystal's structure, and relaxing or resizing it with learned potentials"}, "values": {"has_imaginary_modes": true, "most_imaginary_frequency_cm-1": -50, "most_imaginary_at": "Γ", "highest_frequency_cm-1": 1039, "optical_frequencies_at_gamma_cm-1": [-50, 19, 19, 40, 75, 75, 93, 93, 98, 113, 113, 125, 125, 127, 147, 182, 182, 196, 214, 214, 219, 219, 250, 262, 262, 268, 268, 335, 335, 347, 387, 387, 401, 421, 421, 426, 426, 534, 586, 609, 609, 634, 634, 663, 663, 676, 676, 783, 788, 927, 1039], "frequencies_at_zone_boundary_cm-1": {"A": [-49, 12, 12, 17, 17, 32, 50, 73, 73, 90, 90, 97, 114, 114, 125, 129, 129, 164, 182, 184, 196, 214, 214, 223, 223, 249, 261, 261, 262, 262, 338, 338, 386, 386, 388, 401, 421, 421, 427, 427, 586, 588, 612, 612, 629, 629, 668, 668, 673, 673, 785, 789, 987, 1039], "L": [18, 30, 33, 38, 52, 63, 79, 103, 115, 122, 123, 132, 134, 136, 147, 150, 151, 178, 179, 194, 213, 217, 231, 252, 259, 268, 269, 282, 304, 307, 321, 334, 356, 359, 367, 393, 415, 417, 419, 428, 538, 539, 605, 635, 639, 666, 682, 685, 692, 778, 779, 921, 925, 1015], "M": [18, 24, 32, 38, 52, 65, 79, 104, 115, 120, 124, 136, 136, 137, 142, 147, 153, 177, 179, 194, 213, 214, 231, 252, 258, 268, 276, 282, 305, 307, 321, 334, 353, 362, 364, 394, 414, 416, 416, 432, 537, 540, 607, 634, 635, 670, 679, 688, 691, 778, 779, 921, 926, 1015]}, "dispersion_cm-1": {"(ζ, 0, 0)": {"ζ = 0": [-50, 0, 0, 0, 19, 21, 40, 75, 75, 93, 93, 98, 113, 121, 125, 127, 147, 182, 182, 196, 206, 214, 214, 219, 250, 253, 262, 268, 268, 334, 335, 340, 347, 387, 387, 401, 421, 423, 426, 426, 534, 586, 609, 634, 634, 663, 663, 676, 676, 783, 788, 860, 927, 1039], "ζ = 1/4*": [17, 23, 33, 41, 43, 52, 84, 86, 97, 110, 112, 114, 123, 133, 143, 145, 152, 162, 175, 191, 213, 224, 226, 242, 246, 252, 266, 266, 274, 319, 328, 346, 360, 373, 382, 395, 417, 422, 423, 427, 531, 559, 608, 635, 640, 664, 669, 685, 687, 781, 784, 889, 930, 1030], "ζ = 1/2": [18, 24, 32, 38, 52, 65, 79, 104, 115, 120, 124, 136, 136, 137, 142, 147, 153, 177, 179, 194, 213, 214, 231, 252, 258, 268, 276, 282, 305, 307, 321, 334, 353, 362, 364, 394, 414, 416, 416, 432, 537, 540, 607, 634, 635, 670, 679, 688, 691, 778, 779, 921, 926, 1015]}, "(ζ, ζ, 0)": {"ζ = 0": [-50, 0, 0, 0, 19, 21, 40, 75, 75, 93, 93, 98, 113, 121, 125, 127, 147, 182, 182, 196, 206, 214, 214, 219, 250, 253, 262, 268, 268, 334, 335, 340, 347, 387, 387, 401, 421, 423, 426, 426, 534, 586, 609, 634, 634, 663, 663, 676, 676, 783, 788, 860, 927, 1039], "ζ = 1/3*": [25, 25, 33, 63, 81, 81, 99, 99, 123, 123, 127, 131, 138, 138, 158, 158, 158, 172, 194, 194, 213, 232, 232, 250, 266, 271, 271, 280, 280, 306, 320, 320, 346, 372, 377, 377, 411, 421, 421, 428, 537, 537, 621, 639, 639, 658, 671, 685, 685, 778, 778, 927, 927, 1010], "ζ = 1/2": [18, 24, 32, 38, 52, 65, 79, 104, 115, 120, 124, 136, 136, 137, 142, 147, 153, 177, 179, 194, 213, 214, 231, 252, 258, 268, 276, 282, 305, 307, 321, 334, 353, 362, 364, 394, 414, 416, 416, 432, 537, 540, 607, 634, 635, 670, 679, 688, 691, 778, 779, 921, 926, 1015]}, "(0, 0, ζ)": {"ζ = 0": [-50, 0, 0, 0, 19, 19, 57, 75, 75, 93, 93, 98, 113, 113, 125, 125, 127, 165, 182, 182, 196, 214, 214, 219, 219, 250, 262, 262, 268, 268, 335, 335, 387, 387, 388, 401, 421, 421, 426, 426, 586, 588, 609, 609, 634, 634, 663, 663, 676, 676, 785, 788, 987, 1039], "ζ = 1/4*": [-49, 8, 8, 18, 18, 21, 54, 74, 74, 91, 91, 97, 113, 113, 126, 127, 127, 164, 182, 184, 196, 214, 214, 221, 221, 249, 262, 262, 265, 265, 337, 337, 387, 387, 388, 401, 421, 421, 427, 427, 586, 588, 610, 610, 632, 632, 665, 665, 675, 675, 785, 788, 987, 1039], "ζ = 1/2": [-49, 12, 12, 17, 17, 32, 50, 73, 73, 90, 90, 97, 114, 114, 125, 129, 129, 164, 182, 184, 196, 214, 214, 223, 223, 249, 261, 261, 262, 262, 338, 338, 386, 386, 388, 401, 421, 421, 427, 427, 586, 588, 612, 612, 629, 629, 668, 668, 673, 673, 785, 789, 987, 1039]}}, "density_of_states": {"bin_width_cm-1": 100, "percent_of_modes": [15, 22, 17, 13, 7, 4, 13, 4, 1, 3, 2], "percent_imaginary": 0.1}, "mean_frequency_cm-1": null, "zero_point_energy_meV_per_atom": null, "vibrational_entropy_J_per_K_mol_atoms": null, "isochoric_heat_capacity_J_per_K_mol_atoms": null}, "ground_state": {"method": "r²SCAN", "program": "our DFT code", "energy_above_hull_meV_per_atom": 0, "magnetic_order": "none"}, "notes_on_the_results": {"notes": ["There are imaginary modes at 2 of the 4 wavevectors that were calculated. The lowest calculated mode is 50i cm⁻¹ at Γ. It has 100% of its kinetic energy on O, and moves the atoms mostly perpendicular to c. O moves furthest. So the crystal would distort at 0 K, unless zero-point motion prevents it. Heat can make such a structure stable, which harmonic phonons can't show.", "The optical frequencies at Γ are without the shift of the longitudinal modes, which takes none above the highest.", "The sums over the modes don't count as values, since they need every mode to be real. With every imaginary mode, which is 0.1% of all, taken as a real one of the same size, the sums over the zone give a mean frequency of 345 cm⁻¹, a zero-point energy of 64.1 meV per atom, and at 298 K an entropy of 24.6 and a heat capacity of 19.2 J/(K·mol of atoms). The lowest gap in the spectrum runs from 401 to 411 cm⁻¹."]}, "run_times": {"this_property": ["Our DFT code, r²SCAN single point (18 atoms, 72 k-points): 19 s on 4 vCPUs (Intel Xeon).", "Our DFT code, r²SCAN single point, 57 runs: from 5 s (18 atoms, 72 k-points) to 56 s (36 atoms, 36 k-points) on 16 vCPUs, summing to 23 min.", "Our DFT code, r²SCAN DFPT permittivity and Born charges with their ground state (18 atoms, 48 k-points, further k-points of its own for the field's response): 20 s on 16 vCPUs (Intel Xeon).", "phonopy, phonon spectrum and thermal properties from given force constants (18 atoms): 13 s on 4 vCPUs (Intel Xeon).", "phonopy, phonon density of states from given force constants (18 atoms): 5 s on 4 vCPUs (Intel Xeon).", "phonopy, phonon dispersion from given force constants (18 atoms): 1 s on 4 vCPUs (Intel Xeon).", "Together these used 6.4 vCPU-hours."]}}